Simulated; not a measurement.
{"formula": "Nb5MnRu10B4", "space_group": "P4/m", "property": "plasma frequency and Fermi velocity", "method": {"name": "r²SCAN", "program": "The DFT code and BoltzTraP2 26.3.1", "known_error": "In our tests on 28 metals, its plasma frequencies missed the measured ones by 13% in the median and were mostly too high, most of all in the magnets Fe and FeSn, at 1.7 and 2.6 times the measured."}, "notes": ["BoltzTraP2 interpolated the bands from 791 irreducible k-points. The sums over the Fermi surface are at 300 K, without spin–orbit coupling. The plasma frequency is Drude's, unscreened. All electrons are taken to have one mean free path λ, which isn't calculated. Correlations that make electrons heavier are left out.", "These are the figures of the magnetic order that is given, and can change much with that order.", "The remaining notes are on the crystal's structure and ground state.", "A non-collinear magnetic order, of which none was calculated, may be lower.", "r²SCAN can give a metal moments that are too large, or that the real one lacks, and can choose the wrong order."], "values": {"plasma_frequency_eV": 2.83, "rms_fermi_velocity_1e5_m_per_s": 3.34, "resistivity_times_mean_free_path_1e-16_ohm_m2": 22.2, "lowest_plasma_frequency_eV": 1.86, "highest_plasma_frequency_eV": 4.13, "resistivity_times_mean_free_path_along_best_axis_1e-16_ohm_m2": 11.6, "resistivity_times_mean_free_path_along_worst_axis_1e-16_ohm_m2": 41.0, "spin_polarisation_of_current_percent": 1}, "structure": {"cell": {"a": 9.321, "c": 3}, "sites": [["Nb", "1a", 0, 0, 0], ["Nb", "4j", 0.1791, 0.3258, 0], ["Mn", "1c", 0.5, 0.5, 0], ["Ru", "2f", 0, 0.5, 0.5], ["Ru", "4k", 0.0722, 0.781, 0.5], ["Ru", "4k", 0.2848, 0.5701, 0.5], ["B", "4j", 0.128, 0.618, 0]], "relaxed_in": "r²SCAN", "starting_structure": "a guess, made by putting other elements into another crystal's structure, and relaxing or resizing it with learned potentials"}, "ground_state": {"method": "r²SCAN", "program": "dft", "energy_above_hull_meV_per_atom": 0, "magnetic_order": "ferromagnetic"}, "notes_on_the_results": {"notes": ["The plasma frequency is 1.86 eV in the ab plane and 4.13 along c, with a root mean square of 2.83.", "The resistivity times λ is 41.0 × 10⁻¹⁶ Ω m² in the ab plane and 11.6 along c, with a harmonic mean of 22.2.", "The mean plasma frequency is 2.01 eV for the majority spin and 1.99 eV for the minority spin, which add in squares. In these sums the two spins have 0.24 and 0.12 states per eV and atom, with root-mean-square velocities of 2.90 and 4.09 × 10⁵ m/s. With one relaxation time, the current's spin polarisation is 1%, in favour of the majority spin."]}, "run_times": {"this_property": ["r²SCAN single point with band energies, 9 runs (20 atoms, 384 k-points, spin-polarised): from 30 s (bands at 112 k-points) to 86 s (bands at 320 k-points) on 16 vCPUs, summing to 9.0 min.", "BoltzTraP2, band interpolation and Boltzmann transport, 4 runs (20 atoms, 21 bands): from 6 s (50 irreducible k-points) to 9 s (791 irreducible k-points) on 4 vCPUs (AMD EPYC), summing to 29 s.", "Together these used 2.4 vCPU-hours."]}}